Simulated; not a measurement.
{"series": "Adsorption of the compounds MMe3 on amorphous SiO₂ with 2.1 OSiMe₃ and 2.1 OH per nm²", "what_changes": "the central atom M", "about": "These values are gathered from the members' own records, and the series may have further members that aren't given here. A pair of members is compared in the methods that have both. The methods disagree on it if two put it in opposite orders, each by more than any stated margin, and it's otherwise too close to tell if one is within that margin. Signs are counted likewise. A percentage is null where the mean size is within the margin. Agreement between methods doesn't show that they're right.", "quantities": [{"quantity": "adsorption energy, in eV", "methods_and_checks": ["Plane-wave PAW DFT, with one adsorbate in a periodic slab's cell. A learned potential proposed the poses, r²SCAN+rVV10 relaxed the best, and the other functionals took its lowest structure, which they relaxed again on metals and left as it was elsewhere, so another form may be lower in them. Each value is for the lowest structure found in which the adsorbate stays whole, counted from the clean slab and the free adsorbate, and is negative for binding. A member that reacted in every start, or in effect in its lowest structure, is missing. Reactions weren't searched for and no barrier was calculated, so a member with no remark on a lower product may be only metastable too. Members can also differ in their cell, as each one's coverage shows, and unlike surfaces in their slab's thickness and in how fully they're ended."], "members": [{"member": "AlMe3", "note": "0.7 per nm²; Al bonded to the surface's O at 2.01 Å, reaching below the outermost atoms; counted from a metastable form of the clean slab; counted from the monomer, though its vapour can be largely dimers; its class is unchecked against measurements; its own record has a doubt", "r²SCAN+rVV10": -1.13, "rev-vdW-DF2": -0.93, "RPBE-D3": -0.88, "HSE06-D3": -1.12, "ωB97M-V": -1.16}, {"member": "GaMe3", "note": "0.7 per nm²; Ga bonded to the surface's O at 2.23 Å, reaching below the outermost atoms; counted from a metastable form of the clean slab; its class is unchecked against measurements; its own record has a doubt", "r²SCAN+rVV10": -0.79, "rev-vdW-DF2": -0.63, "RPBE-D3": -0.63, "HSE06-D3": -0.81, "ωB97M-V": -0.83}, {"member": "InMe3", "note": "0.7 per nm²; In bonded to the surface's O at 2.44 Å, reaching below the outermost atoms; counted from a metastable form of the clean slab; its class is unchecked against measurements; its own record has a doubt", "r²SCAN+rVV10": -0.87, "rev-vdW-DF2": -0.67, "RPBE-D3": -0.65, "HSE06-D3": -0.87, "ωB97M-V": -0.91}], "agreement": {"margin": 0.05, "all methods": {"on_each_member's_sign": {"agree": 3, "disagree": 0}, "on_each_pair's_order": {"agree": 2, "disagree": 0, "too_close_to_tell": 1}}, "rev-vdW-DF2 against r²SCAN+rVV10": {"on_each_member's_sign": {"agree": 3, "disagree": 0}, "on_each_pair's_order": {"agree": 2, "disagree": 0, "too_close_to_tell": 1}, "mean_difference": 0.187, "mean_absolute_difference_as_percent_of_the_mean_size": 20.1, "mean_absolute_difference_in_changes_between_members_as_percent_of_their_mean_size": 11.8}, "RPBE-D3 against r²SCAN+rVV10": {"on_each_member's_sign": {"agree": 3, "disagree": 0}, "on_each_pair's_order": {"agree": 2, "disagree": 0, "too_close_to_tell": 1}, "mean_difference": 0.21, "mean_absolute_difference_as_percent_of_the_mean_size": 22.6, "mean_absolute_difference_in_changes_between_members_as_percent_of_their_mean_size": 26.5}, "HSE06-D3 against r²SCAN+rVV10": {"on_each_member's_sign": {"agree": 3, "disagree": 0}, "on_each_pair's_order": {"agree": 3, "disagree": 0}, "mean_difference": -0.00333, "mean_absolute_difference_as_percent_of_the_mean_size": 1.1, "mean_absolute_difference_in_changes_between_members_as_percent_of_their_mean_size": 8.8}, "ωB97M-V against r²SCAN+rVV10": {"on_each_member's_sign": {"agree": 3, "disagree": 0}, "on_each_pair's_order": {"agree": 3, "disagree": 0}, "mean_difference": -0.0367, "mean_absolute_difference_as_percent_of_the_mean_size": 3.9, "mean_absolute_difference_in_changes_between_members_as_percent_of_their_mean_size": 2.9}}}]}